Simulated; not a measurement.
{"material": "Pnma Sr₂Si(100) on R-3m BaSiF₆(10-10)", "family": "junctions of semiconductors and insulators", "design": {"substrate": "BaSiF6", "film": "Sr2Si", "fit": 1}, "method": "One abrupt interface between two stoichiometric slabs in vacuum, at 0 K, with the film strained to the substrate. Indices are on the axes of each space group's standard setting. Each crystal was relaxed beforehand in r²SCAN+rVV10 in VASP. The learned potential PET-MAD ranked its faces and endings, and with D3 chose the arrangement, and but for magnetic metals and some other magnets set the film's thinning and inner displacements and each slab's far face, which DFT holds as they are. r²SCAN+rVV10 in our DFT code (PAW, 480 eV, dipole correction) relaxed up to 6 Å on each side of the interface, and the same atoms of each slab alone, for up to three pairs of endings. The values are those of the pair with the highest work of separation less the cost of its two cuts, which is the potential's less what the bare slabs gain in DFT. Band edges are those of the unstrained bulk crystals in HSE06, plus any spin–orbit shift from r²SCAN in VASP, lined up by the atoms' potentials in each slab's middle, and followed to the interface along any field there.", "check_against_measurements": {"summary": "The valence offsets were compared with published measurements on 103 pairs, whatever face was measured, and the conduction offsets on 40, many of them derived from measured gaps. They were 0.91 and 0.93 eV off (root mean square). Half of the valence offsets were within 0.38 eV, but 19 missed by over 1 eV, and the worst by 3.9 eV. Sorted afterwards, those with a face that is said to be made neutral by a partly filled plane, or with a warning of a field, did no better than predicting no change, and those with a gap of over 6 eV were about 1.2 eV off. The work and the dipole are unchecked. About a fifth of the library was added after this comparison: most of its magnets, ordered alloys and semimetals, every crystal of over 24 atoms, and those with Pr, Nd or a noble gas.", "properties": {"valence offset": {"bar": "missed, with a mean error in a change of 0.92 eV, against a bar of 0.35 and 1.76 for predicting no change", "least_change_taken_as_resolved": "0.95 eV"}, "conduction offset": {"bar": "missed, with a mean error in a change of 0.70 eV, against a bar of 0.35 and 1.42 for predicting no change", "least_change_taken_as_resolved": "0.95 eV"}}}, "warnings": ["Nothing tests how far the two crystals would react in time, or whether this interface could be grown. Other faces, endings or oxygen contents can give very different values."], "caution": "Some of these results are doubtful; see the notes after them.", "substrate": {"formula": "BaSiF6", "space_group": "R-3m", "lattice_lengths_A": [7.131, 7.131, 6.939], "face": "(10-10)", "cells_in_the_ending": 1, "outer_planes_before_relaxing": "F, F₂ at 0.7 Å, BaSi at 1.4 Å, F₃ at 2.1 Å", "on_the_relaxed_bare_face": "each element's outermost atom lies at a depth of 0.0 Å for F, 1.3 Å for Si and 1.5 Å for Ba", "hse06_gap_eV": 10.32, "r2scan_rvv10_gap_without_spin_orbit_coupling_eV": 8.84, "spin_orbit_coupling_included": true, "bare_ionisation_energy_eV": 10.48, "bare_electron_affinity_eV": 0.16}, "film": {"formula": "Sr2Si", "space_group": "Pnma", "lattice_lengths_A": [8.091, 5.12, 9.56], "face": "(100)", "cells_in_the_ending": 1, "outer_planes_before_relaxing": "Sr, Sr at 1.1 Å, Si₂ at 1.9 Å, Sr at 2.7 Å", "on_the_relaxed_bare_face": "each element's outermost atom lies at a depth of 0.0 Å for Sr and 1.7 Å for Si", "note": "The lattice lengths are the unstrained crystal's, and the bare levels the strained film's.", "hse06_gap_eV": 0.79, "r2scan_rvv10_gap_without_spin_orbit_coupling_eV": 0.59, "spin_orbit_coupling_included": true, "bare_ionisation_energy_eV": 2.51, "bare_electron_affinity_eV": 1.72}, "fit": "2 cells of Sr₂Si(100) on 2 of BaSiF₆(10-10), with [001] along [1-213], in 99.0 Å² and 216 atoms; the film is strained by +4.3% and −3.1% in the plane and −0.5% along its normal", "values": {"valence_offset_eV": 8.12, "conduction_offset_eV": -1.41, "work_of_separation_J_per_m2": 0.41, "shortest_distance_across_A": 2.47, "interface_dipole_eV": 0.14, "alignment": "straddling (type I), with the lower conduction edge in Sr₂Si and the higher valence edge in Sr₂Si"}, "standard_errors": {}, "definitions": {"valence_offset_eV": "The film's valence edge less the substrate's.", "conduction_offset_eV": "The film's conduction edge less the substrate's.", "work_of_separation_J_per_m2": "The energy to part the interface into two relaxed slabs, with the film still strained.", "shortest_distance_across_A": "The shortest distance between an atom of the substrate and one of the film.", "interface_dipole_eV": "How far joining raises the film's levels against the substrate's, from where a common vacuum level puts them."}, "search": ["the learned potential PET-MAD, with D3's dispersion, relaxed 32 placings, and has a work of separation of 0.81 J/m² for this one", "BaSiF₆ ends, before relaxing and in one cell of its face, in F, F₂ at 0.7 Å, BaSi at 1.4 Å, F₃ at 2.1 Å", "Sr₂Si ends, before relaxing and in one cell of its face, in Sr, Sr at 1.1 Å, Si₂ at 1.9 Å, Sr at 2.7 Å"], "other_endings": [], "bonding": "shortest distance across 2.47 Å (Sr–F, the film's atom first); contacts within 1.17 times their covalent radii and 0.7 Å of both atoms' shortest: Sr–F 7.1 per nm² at 2.47–2.92 Å, Si–Ba 1.0 per nm² at 3.44 Å", "structure": {"cell_A": [[6.939, 7.131, 0.0], [-6.938, 7.131, 0.0], [0.0, 0.0, 57.6]], "symbols": "F F F Ba Si F F F F F F Ba Si F F F F F F Ba Si F F F F F F Ba Si F F F F F F Ba Si F F F F F F Ba Si F F F F F F Ba Si F F F F F F Ba Si F F F F F F Ba Si F F F F F F Ba Si F F F F F F Ba Si F F F F F F Ba Si F F F F F F Ba Si F F F F F F Ba Si F F F F F F Ba Si F F F F F F Ba Si F F F F F F Ba Si F F F F F F Ba Si F F F Sr Sr Si Si Sr Sr Sr Sr Si Si Sr Sr Sr Sr Si Si Sr Sr Sr Sr Si Si Sr Sr Sr Sr Si Si Sr Sr Sr Sr Si Si Sr Sr Sr Sr Si Si Sr Sr Sr Sr Si Si Sr Sr Sr Sr Si Si Sr Sr Sr Sr Si Si Sr Sr Sr Sr Si Si Sr Sr Sr Sr Si Si Sr Sr", "substrate_atoms": 144, "positions_from_the_learned_potential_A": [[4.62, 7.13, 6.93], [-0.24, 8.31, 7.59], [-0.24, 13.1, 7.59], [2.18, 7.13, 8.41], [5.69, 7.13, 8.22], [4.69, 5.93, 8.95], [-2.26, 8.33, 8.95], [0.15, 3.57, 9.05], [6.65, 7.14, 9.67], [2.2, 4.74, 9.59], [2.19, 2.39, 9.59], [-2.22, 10.7, 10.37], [1.2, 3.57, 10.33], [0.26, 2.37, 11.09], [0.26, 4.76, 11.09], [2.46, 7.13, 11.09], [2.27, 3.57, 11.65], [-2.48, 8.31, 11.77], [4.46, 5.95, 11.77], [6.92, 7.13, 12.43], [3.47, 7.13, 12.46], [2.47, 5.94, 13.15], [-4.47, 8.32, 13.15], [-2.16, 10.7, 13.15], [4.47, 7.13, 13.83], [-0.16, 11.88, 13.83], [-0.16, 9.51, 13.83], [2.31, 3.57, 14.52], [-1.16, 10.7, 14.52], [-2.16, 9.51, 15.2], [-2.16, 11.88, 15.2], [0.16, 7.13, 15.21], [-0.16, 10.7, 15.89], [-4.78, 8.32, 15.89], [2.16, 5.94, 15.89], [4.63, 7.13, 16.58], [1.16, 7.13, 16.58], [0.16, 5.94, 17.26], [0.16, 1.19, 17.26], [2.47, 3.57, 17.26], [2.16, 7.13, 17.95], [4.47, 4.75, 17.95], [-2.47, 9.51, 17.95], [0.0, 10.7, 18.64], [3.47, 3.57, 18.64], [-4.47, 9.51, 19.32], [2.47, 4.75, 19.32], [4.78, 7.13, 19.32], [-2.47, 10.7, 20.01], [-0.16, 8.32, 20.01], [-0.16, 13.07, 20.01], [2.31, 7.14, 20.55], [5.79, 7.13, 20.66], [4.79, 5.96, 21.39], [-2.14, 8.29, 21.42], [0.03, 3.62, 21.65], [6.81, 7.11, 22.07], [2.05, 4.82, 22.2], [2.07, 2.43, 22.11], [-2.36, 10.7, 22.58], [1.15, 3.59, 22.89], [0.23, 2.38, 23.7], [0.21, 4.72, 23.78], [2.47, 7.26, 23.61], [2.28, 3.55, 24.19], [-2.46, 8.52, 24.34], [4.45, 5.94, 24.06], [0.09, 14.16, 24.67], [-3.46, 7.27, 24.92], [2.53, 5.86, 25.55], [-4.51, 8.4, 25.68], [-2.49, 7.21, 26.31], [-2.32, 7.13, 6.93], [-0.24, 1.18, 7.59], [-0.24, 5.97, 7.59], [-4.76, 7.13, 8.41], [-1.25, 7.13, 8.22], [-2.25, 5.93, 8.95], [4.68, 8.33, 8.95], [0.15, 10.7, 9.05], [-0.28, 7.14, 9.67], [2.2, 11.87, 9.59], [2.19, 9.52, 9.59], [-2.22, 3.57, 10.37], [1.2, 10.7, 10.33], [0.26, 9.5, 11.09], [0.26, 11.89, 11.09], [-4.48, 7.13, 11.09], [2.27, 10.7, 11.65], [4.46, 8.31, 11.77], [-2.48, 5.95, 11.77], [-0.01, 7.13, 12.43], [-3.47, 7.13, 12.46], [-4.47, 5.94, 13.15], [2.47, 8.32, 13.15], [-2.16, 3.57, 13.15], [-2.47, 7.13, 13.83], [-0.16, 4.75, 13.83], [-0.16, 2.38, 13.83], [2.31, 10.7, 14.52], [-1.16, 3.57, 14.52], [-2.16, 2.38, 15.2], [-2.16, 4.75, 15.2], [-6.78, 7.13, 15.21], [-0.16, 3.57, 15.89], [2.16, 8.32, 15.89], [-4.78, 5.94, 15.89], [-2.31, 7.13, 16.58], [-5.78, 7.13, 16.58], [0.16, 13.07, 17.26], [0.16, 8.32, 17.26], [2.47, 10.7, 17.26], [-4.78, 7.13, 17.95], [-2.47, 4.75, 17.95], [4.47, 9.51, 17.95], [0.0, 3.57, 18.64], [3.47, 10.7, 18.64], [2.47, 9.51, 19.32], [-4.47, 4.75, 19.32], [-2.16, 7.13, 19.32], [-2.47, 3.57, 20.01], [-0.16, 1.19, 20.01], [-0.16, 5.94, 20.01], [-4.62, 7.13, 20.54], [-1.15, 7.12, 20.68], [-2.15, 5.94, 21.4], [4.81, 8.31, 21.42], [0.12, 10.76, 21.53], [-0.14, 7.1, 22.07], [2.08, 11.95, 22.24], [2.11, 9.54, 22.09], [-2.42, 3.57, 22.64], [1.14, 10.68, 22.86], [0.12, 9.46, 23.5], [0.1, 11.81, 23.66], [-4.39, 7.31, 23.53], [2.14, 10.61, 24.2], [4.52, 8.33, 24.32], [-2.4, 6.1, 24.23], [0.03, 7.21, 24.77], [3.53, 7.09, 24.89], [-4.39, 6.01, 25.53], [2.6, 8.21, 25.82], [4.64, 6.88, 26.18], [2.11, 6.08, 50.67], [4.91, 8.87, 50.16], [5.11, 5.56, 49.4], [-0.12, 3.9, 49.0], [2.8, 3.27, 48.34], [0.24, 0.51, 47.33], [2.96, 6.97, 47.01], [0.2, 4.1, 45.83], [3.23, 3.6, 45.12], [4.96, 8.94, 45.1], [5.41, 5.9, 44.33], [1.24, 1.63, 43.24], [1.95, 5.9, 42.95], [4.72, 8.76, 41.87], [5.16, 5.71, 41.1], [-0.04, 3.93, 41.07], [2.98, 3.41, 40.3], [0.22, 0.55, 39.22], [2.97, 6.98, 38.93], [0.21, 4.11, 37.84], [3.23, 3.6, 37.07], [4.96, 8.94, 37.05], [5.41, 5.9, 36.28], [1.24, 1.63, 35.2], [1.95, 5.9, 34.91], [4.72, 8.76, 33.82], [5.16, 5.71, 33.05], [-0.04, 3.93, 33.03], [3.03, 3.4, 32.34], [0.33, 0.53, 31.14], [2.96, 6.96, 30.92], [0.28, 4.06, 29.91], [3.4, 3.81, 29.28], [4.92, 9.11, 29.13], [5.39, 6.05, 28.34], [1.91, 3.68, 26.63], [-1.36, 9.64, 50.67], [1.44, 12.43, 50.16], [1.64, 9.13, 49.4], [-3.59, 7.46, 49.0], [-0.67, 6.84, 48.34], [-3.23, 4.07, 47.33], [-0.51, 10.54, 47.01], [-3.27, 7.67, 45.83], [-0.24, 7.16, 45.12], [1.49, 12.51, 45.1], [1.94, 9.46, 44.33], [-2.23, 5.2, 43.24], [-1.51, 9.47, 42.95], [1.25, 12.33, 41.87], [1.7, 9.28, 41.1], [-3.51, 7.5, 41.07], [-0.49, 6.98, 40.3], [-3.25, 4.11, 39.22], [-0.5, 10.54, 38.93], [-3.26, 7.68, 37.84], [-0.24, 7.16, 37.07], [1.49, 12.51, 37.05], [1.94, 9.46, 36.28], [-2.23, 5.2, 35.2], [-1.51, 9.47, 34.91], [1.25, 12.33, 33.82], [1.7, 9.28, 33.05], [-3.51, 7.5, 33.03], [-0.55, 6.99, 32.14], [-3.3, 4.17, 31.14], [-0.47, 10.61, 30.81], [-3.2, 7.89, 29.36], [-0.19, 6.91, 28.91], [1.5, 12.45, 28.95], [1.9, 9.16, 28.1], [-2.6, 4.86, 27.41]], "relaxed_positions_A": [[4.62, 7.13, 6.93], [-0.24, 8.31, 7.59], [-0.24, 13.1, 7.59], [2.18, 7.13, 8.41], [5.69, 7.13, 8.22], [4.69, 5.93, 8.95], [-2.26, 8.33, 8.95], [0.15, 3.57, 9.05], [6.65, 7.14, 9.67], [2.2, 4.74, 9.59], [2.19, 2.39, 9.59], [-2.22, 10.7, 10.37], [1.2, 3.57, 10.33], [0.26, 2.37, 11.09], [0.26, 4.76, 11.09], [2.46, 7.13, 11.09], [2.27, 3.57, 11.65], [-2.48, 8.31, 11.77], [4.46, 5.95, 11.77], [6.92, 7.13, 12.43], [3.47, 7.13, 12.46], [2.47, 5.94, 13.15], [-4.47, 8.32, 13.15], [-2.16, 10.7, 13.15], [4.47, 7.13, 13.83], [-0.16, 11.88, 13.83], [-0.16, 9.51, 13.83], [2.31, 3.57, 14.52], [-1.16, 10.7, 14.52], [-2.16, 9.51, 15.2], [-2.16, 11.88, 15.2], [0.16, 7.13, 15.21], [-0.16, 10.7, 15.89], [-4.78, 8.32, 15.89], [2.16, 5.94, 15.89], [4.63, 7.13, 16.58], [1.16, 7.13, 16.58], [0.16, 5.94, 17.26], [0.16, 1.19, 17.26], [2.47, 3.57, 17.26], [2.16, 7.13, 17.95], [4.47, 4.75, 17.95], [-2.47, 9.51, 17.95], [0.0, 10.7, 18.64], [3.47, 3.57, 18.64], [-4.47, 9.51, 19.32], [2.47, 4.75, 19.32], [4.78, 7.13, 19.32], [-2.47, 10.7, 20.01], [-0.16, 8.32, 20.01], [-0.16, 13.07, 20.01], [2.3, 7.15, 20.73], [5.78, 7.13, 20.69], [4.78, 5.93, 21.34], [-2.17, 8.31, 21.39], [0.07, 3.63, 21.48], [6.78, 7.12, 22.06], [2.11, 4.82, 22.14], [2.09, 2.44, 22.01], [-2.32, 10.68, 22.71], [1.14, 3.59, 22.8], [0.17, 2.38, 23.5], [0.18, 4.74, 23.6], [2.46, 7.28, 23.47], [2.22, 3.51, 24.1], [-2.44, 8.46, 24.32], [4.42, 5.94, 23.93], [0.07, 14.25, 24.81], [-3.5, 7.22, 24.82], [2.47, 5.87, 25.36], [-4.57, 8.36, 25.47], [-2.64, 7.12, 26.27], [-2.32, 7.13, 6.93], [-0.24, 1.18, 7.59], [-0.24, 5.97, 7.59], [-4.76, 7.13, 8.41], [-1.25, 7.13, 8.22], [-2.25, 5.93, 8.95], [4.68, 8.33, 8.95], [0.15, 10.7, 9.05], [-0.28, 7.14, 9.67], [2.2, 11.87, 9.59], [2.19, 9.52, 9.59], [-2.22, 3.57, 10.37], [1.2, 10.7, 10.33], [0.26, 9.5, 11.09], [0.26, 11.89, 11.09], [-4.48, 7.13, 11.09], [2.27, 10.7, 11.65], [4.46, 8.31, 11.77], [-2.48, 5.95, 11.77], [-0.01, 7.13, 12.43], [-3.47, 7.13, 12.46], [-4.47, 5.94, 13.15], [2.47, 8.32, 13.15], [-2.16, 3.57, 13.15], [-2.47, 7.13, 13.83], [-0.16, 4.75, 13.83], [-0.16, 2.38, 13.83], [2.31, 10.7, 14.52], [-1.16, 3.57, 14.52], [-2.16, 2.38, 15.2], [-2.16, 4.75, 15.2], [-6.78, 7.13, 15.21], [-0.16, 3.57, 15.89], [2.16, 8.32, 15.89], [-4.78, 5.94, 15.89], [-2.31, 7.13, 16.58], [-5.78, 7.13, 16.58], [0.16, 13.07, 17.26], [0.16, 8.32, 17.26], [2.47, 10.7, 17.26], [-4.78, 7.13, 17.95], [-2.47, 4.75, 17.95], [4.47, 9.51, 17.95], [0.0, 3.57, 18.64], [3.47, 10.7, 18.64], [2.47, 9.51, 19.32], [-4.47, 4.75, 19.32], [-2.16, 7.13, 19.32], [-2.47, 3.57, 20.01], [-0.16, 1.19, 20.01], [-0.16, 5.94, 20.01], [-4.63, 7.13, 20.69], [-1.16, 7.13, 20.7], [-2.17, 5.94, 21.37], [4.78, 8.31, 21.39], [0.12, 10.76, 21.47], [-0.17, 7.12, 22.06], [2.12, 11.93, 22.13], [2.13, 9.55, 22.01], [-2.36, 3.58, 22.76], [1.16, 10.7, 22.82], [0.16, 9.51, 23.51], [0.16, 11.85, 23.57], [-4.34, 7.29, 23.36], [2.22, 10.63, 24.11], [4.5, 8.32, 24.22], [-2.38, 6.06, 24.16], [-0.01, 7.22, 25.05], [3.49, 7.09, 24.78], [-4.49, 5.97, 25.28], [2.57, 8.19, 25.66], [4.57, 6.81, 26.05], [2.2, 5.89, 50.49], [5.0, 8.68, 49.98], [5.2, 5.38, 49.22], [-0.03, 3.71, 48.82], [2.9, 3.08, 48.16], [0.33, 0.32, 47.16], [3.05, 6.79, 46.83], [0.3, 3.92, 45.65], [3.32, 3.41, 44.94], [5.05, 8.75, 44.92], [5.51, 5.71, 44.15], [1.33, 1.44, 43.07], [2.05, 5.71, 42.78], [4.81, 8.58, 41.69], [5.26, 5.52, 40.92], [0.06, 3.74, 40.9], [3.08, 3.23, 40.13], [0.32, 0.36, 39.05], [3.06, 6.79, 38.75], [0.3, 3.93, 37.67], [3.32, 3.41, 36.9], [5.05, 8.75, 36.88], [5.51, 5.71, 36.11], [1.33, 1.44, 35.02], [2.05, 5.71, 34.73], [4.81, 8.58, 33.65], [5.26, 5.52, 32.88], [0.06, 3.74, 32.85], [3.14, 3.2, 32.16], [0.51, 0.34, 30.98], [3.1, 6.75, 30.72], [0.37, 3.82, 29.77], [3.56, 3.67, 29.13], [5.01, 8.95, 28.94], [5.5, 5.88, 28.18], [1.87, 3.85, 26.66], [-1.27, 9.46, 50.49], [1.53, 12.25, 49.98], [1.73, 8.94, 49.22], [-3.5, 7.28, 48.82], [-0.57, 6.65, 48.16], [-3.14, 3.89, 47.16], [-0.42, 10.35, 46.83], [-3.17, 7.48, 45.65], [-0.15, 6.98, 44.94], [1.59, 12.32, 44.92], [2.04, 9.28, 44.15], [-2.14, 5.01, 43.07], [-1.42, 9.28, 42.78], [1.34, 12.14, 41.69], [1.79, 9.09, 40.92], [-3.41, 7.31, 40.9], [-0.39, 6.79, 40.13], [-3.15, 3.93, 39.05], [-0.41, 10.36, 38.75], [-3.17, 7.49, 37.67], [-0.15, 6.98, 36.9], [1.59, 12.32, 36.88], [2.04, 9.28, 36.11], [-2.14, 5.01, 35.02], [-1.42, 9.28, 34.73], [1.34, 12.14, 33.65], [1.79, 9.09, 32.88], [-3.41, 7.31, 32.85], [-0.46, 6.82, 31.89], [-3.2, 4.05, 31.03], [-0.41, 10.54, 30.72], [-3.06, 7.78, 28.9], [-0.05, 6.58, 28.43], [1.61, 12.29, 28.83], [1.93, 9.09, 28.04], [-2.55, 4.62, 27.32]], "largest_force_eV_per_A": 0.176}, "notes_on_the_results": {"warnings": ["The joined cell has rearranged, moving an atom of Sr in Sr₂Si by 2.5 Å, and another search could end elsewhere.", "Alone, the slab of Sr₂Si has rearranged, moving an atom of Sr by 4.1 Å. Its bare levels are that slab's, and the work is measured against it."]}, "run_times": ["structure search with the learned potential PET-MAD and D3 (216 atoms): 1,329 s on 16 vCPUs (AMD EPYC).", "r²SCAN+rVV10 potentials and edges of a bulk crystal in our DFT code, 2 runs (8 to 12 atoms): 6 to 7 s each on 16 vCPUs (AMD EPYC, Intel Xeon).", "HSE06 band edges of a bulk crystal in our DFT code, 2 runs (8 to 12 atoms): 8 to 10 s each on 16 vCPUs (AMD EPYC).", "r²SCAN+rVV10 relaxation of a slab in our DFT code, 3 runs (72 to 216 atoms): 87 to 2,125 s each on 16 vCPUs (AMD EPYC).", "r²SCAN+rVV10 single point of a slab in our DFT code, 3 runs (72 to 216 atoms): 52 to 162 s each on 16 vCPUs (AMD EPYC, Intel Xeon)."]}